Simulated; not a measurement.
{"series": "Adsorption of compounds of C on Si₀.₅Ge₀.₅(100), with OH on each dimer's Si and H on its Ge, on alternate sides of the row", "what_changes": "the ligands", "about": "These values are gathered from the members' own records, and the series may have further members that aren't given here. A pair of members is compared in the methods that have both. The methods disagree on it if two put it in opposite orders, each by more than any stated margin, and it's otherwise too close to tell if one is within that margin. Signs are counted likewise. A percentage is null where the mean size is within the margin. Agreement between methods doesn't show that they're right.", "quantities": [{"quantity": "adsorption energy, in eV", "methods_and_checks": ["Plane-wave PAW DFT, with one adsorbate in a periodic slab's cell. A learned potential proposed the poses, r²SCAN+rVV10 relaxed the best, and the other functionals took its lowest structure, which they relaxed again on metals and left as it was elsewhere, so another form may be lower in them. Each value is for the lowest structure found in which the adsorbate stays whole, counted from the clean slab and the free adsorbate, and is negative for binding. A member that reacted in every start, or in effect in its lowest structure, is missing. Reactions weren't searched for and no barrier was calculated, so a member with no remark on a lower product may be only metastable too. Members can also differ in their cell, as each one's coverage shows, and unlike surfaces in their slab's thickness and in how fully they're ended."], "members": [{"member": "CH4", "note": "0.8 per nm²; no bond to the surface; its class is unchecked against measurements", "r²SCAN+rVV10": -0.17, "rev-vdW-DF2": -0.14, "RPBE-D3": -0.15, "HSE06-D3": -0.18, "ωB97M-V": -0.17}, {"member": "CHF3", "note": "0.8 per nm²; hydrogen-bonded; its class is unchecked against measurements", "r²SCAN+rVV10": -0.37, "rev-vdW-DF2": -0.28, "RPBE-D3": -0.22, "HSE06-D3": -0.28, "ωB97M-V": -0.37}, {"member": "CF4", "note": "0.8 per nm²; no bond to the surface; its class is unchecked against measurements", "r²SCAN+rVV10": -0.25, "rev-vdW-DF2": -0.17, "RPBE-D3": -0.12, "HSE06-D3": -0.16, "ωB97M-V": -0.24}], "agreement": {"margin": 0.05, "all methods": {"on_each_member's_sign": {"agree": 3, "disagree": 0}, "on_each_pair's_order": {"agree": 2, "disagree": 0, "too_close_to_tell": 1}}, "rev-vdW-DF2 against r²SCAN+rVV10": {"on_each_member's_sign": {"agree": 3, "disagree": 0}, "on_each_pair's_order": {"agree": 2, "disagree": 0, "too_close_to_tell": 1}, "mean_difference": 0.0667, "mean_absolute_difference_as_percent_of_the_mean_size": 25.3, "mean_absolute_difference_in_changes_between_members_as_percent_of_their_mean_size": 30.0}, "RPBE-D3 against r²SCAN+rVV10": {"on_each_member's_sign": {"agree": 3, "disagree": 0}, "on_each_pair's_order": {"agree": 2, "disagree": 0, "too_close_to_tell": 1}, "mean_difference": 0.1, "mean_absolute_difference_as_percent_of_the_mean_size": 38.0, "mean_absolute_difference_in_changes_between_members_as_percent_of_their_mean_size": 65.0}, "HSE06-D3 against r²SCAN+rVV10": {"on_each_member's_sign": {"agree": 3, "disagree": 0}, "on_each_pair's_order": {"agree": 2, "disagree": 0, "too_close_to_tell": 1}, "mean_difference": 0.0567, "mean_absolute_difference_as_percent_of_the_mean_size": 24.1, "mean_absolute_difference_in_changes_between_members_as_percent_of_their_mean_size": 50.0}, "ωB97M-V against r²SCAN+rVV10": {"on_each_member's_sign": {"agree": 3, "disagree": 0}, "on_each_pair's_order": {"agree": 3, "disagree": 0}, "mean_difference": 0.00333, "mean_absolute_difference_as_percent_of_the_mean_size": 1.3, "mean_absolute_difference_in_changes_between_members_as_percent_of_their_mean_size": 5.0}}}]}